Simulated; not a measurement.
{"material": "Fm-3m HfO₂(111) on C2/m ZnV₂O₆(201)", "family": "junctions of semiconductors and insulators", "design": {"substrate": "ZnV2O6", "film": "HfO2 Fm-3m", "fit": 1}, "method": "One abrupt interface between two stoichiometric slabs in vacuum, at 0 K, with the film strained to the substrate. Indices are on the axes of each space group's standard setting. Each crystal was relaxed beforehand in r²SCAN+rVV10 in VASP. The learned potential PET-MAD ranked its faces and endings, and with D3 chose the arrangement, and but for magnetic metals and some other magnets set the film's thinning and inner displacements and each slab's far face, which DFT holds as they are. r²SCAN+rVV10 in our DFT code (PAW, 480 eV, dipole correction) relaxed up to 6 Å on each side of the interface, and the same atoms of each slab alone, for up to three pairs of endings. The values are those of the pair with the highest work of separation less the cost of its two cuts, which is the potential's less what the bare slabs gain in DFT. Band edges are those of the unstrained bulk crystals in HSE06, plus any spin–orbit shift from r²SCAN in VASP, lined up by the atoms' potentials in each slab's middle, and followed to the interface along any field there.", "check_against_measurements": {"summary": "The valence offsets were compared with published measurements on 103 pairs, whatever face was measured, and the conduction offsets on 40, many of them derived from measured gaps. They were 0.91 and 0.93 eV off (root mean square). Half of the valence offsets were within 0.38 eV, but 19 missed by over 1 eV, and the worst by 3.9 eV. Sorted afterwards, those with a face that is said to be made neutral by a partly filled plane, or with a warning of a field, did no better than predicting no change, and those with a gap of over 6 eV were about 1.2 eV off. The work and the dipole are unchecked. About a fifth of the library was added after this comparison: most of its magnets, ordered alloys and semimetals, every crystal of over 24 atoms, and those with Pr, Nd or a noble gas.", "properties": {"valence offset": {"bar": "missed, with a mean error in a change of 0.92 eV, against a bar of 0.35 and 1.76 for predicting no change", "least_change_taken_as_resolved": "0.95 eV"}, "conduction offset": {"bar": "missed, with a mean error in a change of 0.70 eV, against a bar of 0.35 and 1.42 for predicting no change", "least_change_taken_as_resolved": "0.95 eV"}}}, "known_limit": "Our DFT code often warns that a k-mesh, which is shifted off Γ, lacks the crystal's symmetry. For 107 bulk crystals with that warning, the HSE06 gaps were within 0.1 eV of VASP's. Its effect on the slabs is untested.", "warnings": ["Nothing tests how far the two crystals would react in time, or whether this interface could be grown. Other faces, endings or oxygen contents can give very different values."], "caution": "Some of these results are doubtful; see the notes after them.", "substrate": {"formula": "ZnV2O6", "space_group": "C2/m", "lattice_lengths_A": [9.21, 3.495, 6.505], "face": "(201)", "cells_in_the_ending": 1, "outer_planes_before_relaxing": "O, O at 1.0 Å, ZnV₂O at 1.7 Å, O at 1.9 Å", "on_the_relaxed_bare_face": "each element's outermost atom lies at a depth of 0.0 Å for O, 1.5 Å for V and 2.1 Å for Zn", "hse06_gap_eV": 3.58, "r2scan_rvv10_gap_without_spin_orbit_coupling_eV": 2.41, "spin_orbit_coupling_included": true, "bare_ionisation_energy_eV": 9.23, "bare_electron_affinity_eV": 5.65}, "film": {"formula": "HfO2", "space_group": "Fm-3m", "lattice_lengths_A": [5.038, 5.038, 5.038], "face": "(111)", "cells_in_the_ending": 1, "outer_planes_before_relaxing": "O, Hf at 0.7 Å, O at 1.5 Å, O at 2.9 Å", "on_the_relaxed_bare_face": "each element's outermost atom lies at a depth of 0.0 Å for O and 0.8 Å for Hf", "note": "The lattice lengths are the unstrained crystal's, and the bare levels the strained film's.", "hse06_gap_eV": 5.43, "r2scan_rvv10_gap_without_spin_orbit_coupling_eV": 4.29, "spin_orbit_coupling_included": true, "bare_ionisation_energy_eV": 7.89, "bare_electron_affinity_eV": 2.46}, "fit": "3 cells of HfO₂(111) on 1 of ZnV₂O₆(201), with [10-1] along [010], in 32.6 Å² and 126 atoms; the film is strained by +0.7% and −1.9% in the plane and +0.9% along its normal", "values": {"valence_offset_eV": 0.09, "conduction_offset_eV": 1.94, "work_of_separation_J_per_m2": 1.07, "shortest_distance_across_A": 1.94, "interface_dipole_eV": -1.25, "alignment": "between types I and II, as the two valence edges are nearly level"}, "standard_errors": {}, "definitions": {"valence_offset_eV": "The film's valence edge less the substrate's.", "conduction_offset_eV": "The film's conduction edge less the substrate's.", "work_of_separation_J_per_m2": "The energy to part the interface into two relaxed slabs, with the film still strained.", "shortest_distance_across_A": "The shortest distance between an atom of the substrate and one of the film.", "interface_dipole_eV": "How far joining raises the film's levels against the substrate's, from where a common vacuum level puts them."}, "search": ["the learned potential PET-MAD, with D3's dispersion, relaxed 32 placings, and has a work of separation of 1.02 J/m² for this one", "ZnV₂O₆ ends, before relaxing and in one cell of its face, in O, O at 1.0 Å, ZnV₂O at 1.7 Å, O at 1.9 Å", "HfO₂ ends, before relaxing and in one cell of its face, in O, Hf at 0.7 Å, O at 1.5 Å, O at 2.9 Å"], "other_endings": [], "bonding": "shortest distance across 1.94 Å (O–Zn, the film's atom first); contacts within 1.17 times their covalent radii and 0.7 Å of both atoms' shortest: O–Zn 3.1 per nm² at 1.94 Å, Hf–O 3.1 per nm² at 2.06 Å", "structure": {"cell_A": [[3.495, 0.0, 0.0], [-1.748, 9.317, 0.0], [0.0, 0.0, 56.0]], "symbols": "O O O V Zn V O O O O O O V Zn V O O O O O O V Zn V O O O O O O V Zn V O O O O O O V Zn V O O O O O O V Zn V O O O O O O V Zn V O O O O Hf O O Hf O O Hf O O Hf O O Hf O O Hf O O Hf O O Hf O O Hf O O Hf O O Hf O O Hf O O Hf O O Hf O O Hf O O Hf O O Hf O O Hf O O Hf O O Hf O O Hf O", "substrate_atoms": 63, "positions_from_the_learned_potential_A": [[1.75, 5.47, 7.21], [1.75, 0.75, 8.49], [1.75, 8.04, 8.76], [1.75, 5.84, 8.73], [1.75, 2.44, 9.36], [0.0, 8.51, 9.16], [0.0, 6.45, 9.03], [1.75, 4.31, 9.58], [0.0, 2.04, 10.38], [0.0, 8.76, 10.81], [1.75, 6.48, 11.4], [-0.0, 4.44, 11.86], [0.0, 2.35, 12.04], [1.76, 8.31, 12.05], [1.75, 4.99, 12.11], [1.75, 2.84, 12.23], [0.0, 0.83, 12.75], [-0.0, 7.82, 13.3], [1.75, 5.27, 13.76], [0.0, 2.95, 14.32], [1.75, 0.91, 14.85], [0.0, 8.13, 14.95], [-0.0, 4.78, 15.01], [-0.0, 1.44, 15.08], [1.75, 8.66, 15.18], [-0.0, 6.62, 15.71], [1.75, 4.3, 16.27], [0.0, 1.74, 16.72], [0.0, 8.74, 17.28], [1.75, 6.7, 17.81], [1.75, 4.61, 17.91], [1.75, 1.26, 17.98], [-0.0, 7.23, 18.04], [-0.0, 5.13, 18.14], [1.75, 3.09, 18.67], [-0.0, 0.77, 19.23], [0.0, 7.54, 19.68], [1.75, 5.22, 20.24], [-0.0, 3.18, 20.77], [0.0, 1.08, 20.87], [1.75, 7.05, 20.94], [1.75, 3.7, 21.0], [1.75, 1.61, 21.1], [1.75, 8.88, 21.63], [-0.0, 6.57, 22.19], [1.75, 4.01, 22.64], [0.0, 1.66, 23.36], [-0.0, 9.0, 23.83], [-0.0, 6.91, 23.81], [0.01, 3.54, 23.9], [-0.0, 0.18, 24.15], [1.75, 7.42, 24.06], [-0.0, 5.39, 24.55], [1.75, 3.01, 25.11], [-0.0, 0.42, 25.81], [-0.0, 7.53, 26.16], [1.75, 5.44, 26.55], [1.74, 3.37, 26.73], [1.75, 0.02, 27.07], [-0.0, 5.97, 26.79], [-0.0, 3.87, 27.05], [1.75, 1.94, 27.57], [0.0, 6.24, 28.4], [-0.0, 3.4, 48.79], [-0.0, 5.53, 47.98], [1.74, 4.45, 47.23], [-0.0, 5.53, 45.83], [1.75, 4.48, 45.08], [-0.0, 3.45, 44.34], [1.74, 4.52, 42.87], [-0.0, 3.48, 42.13], [-0.0, 5.54, 41.39], [-0.0, 3.49, 39.94], [-0.0, 5.55, 39.2], [1.74, 4.51, 38.46], [-0.0, 5.56, 37.0], [1.74, 4.52, 36.26], [-0.0, 3.47, 35.52], [1.74, 4.55, 33.96], [-0.0, 3.4, 33.34], [-0.0, 5.89, 32.4], [-0.0, 3.64, 31.29], [-0.01, 5.46, 30.31], [1.74, 4.37, 29.58], [1.75, 0.3, 48.79], [1.74, 2.42, 47.98], [-0.0, 1.34, 47.23], [1.75, 2.42, 45.83], [-0.0, 1.38, 45.08], [1.74, 0.35, 44.34], [-0.0, 1.42, 42.87], [1.74, 0.38, 42.13], [1.74, 2.44, 41.39], [1.74, 0.38, 39.94], [1.74, 2.45, 39.2], [-0.0, 1.4, 38.46], [1.74, 2.45, 37.0], [-0.0, 1.41, 36.26], [1.74, 0.37, 35.52], [-0.0, 1.42, 34.04], [1.74, 0.32, 33.26], [1.74, 2.4, 32.55], [1.75, 0.34, 31.17], [1.74, 2.48, 30.41], [-0.0, 1.64, 29.72], [1.75, 6.51, 48.79], [1.74, 8.64, 47.98], [-0.0, 7.56, 47.23], [1.75, 8.63, 45.83], [-0.0, 7.59, 45.08], [1.74, 6.56, 44.34], [-0.0, 7.63, 42.87], [1.74, 6.59, 42.13], [1.74, 8.65, 41.39], [1.74, 6.59, 39.94], [1.74, 8.66, 39.2], [-0.0, 7.61, 38.46], [1.74, 8.67, 37.0], [-0.0, 7.62, 36.26], [1.74, 6.58, 35.52], [-0.0, 7.66, 34.14], [1.74, 6.65, 33.36], [1.74, 8.59, 32.56], [1.75, 6.8, 30.54], [1.74, 8.85, 30.17], [0.0, 8.75, 28.91]], "relaxed_positions_A": [[1.75, 5.47, 7.21], [1.75, 0.75, 8.49], [1.75, 8.04, 8.76], [1.75, 5.84, 8.73], [1.75, 2.44, 9.36], [0.0, 8.51, 9.16], [0.0, 6.45, 9.03], [1.75, 4.31, 9.58], [0.0, 2.04, 10.38], [0.0, 8.76, 10.81], [1.75, 6.48, 11.4], [-0.0, 4.44, 11.86], [0.0, 2.35, 12.04], [1.76, 8.31, 12.05], [1.75, 4.99, 12.11], [1.75, 2.84, 12.23], [0.0, 0.83, 12.75], [0.0, 7.82, 13.3], [1.75, 5.27, 13.76], [0.0, 2.95, 14.32], [1.75, 0.91, 14.85], [0.0, 8.13, 14.95], [0.0, 4.78, 15.01], [0.0, 1.44, 15.08], [1.75, 8.66, 15.18], [0.0, 6.62, 15.71], [1.75, 4.3, 16.27], [0.0, 1.74, 16.72], [0.0, 8.74, 17.28], [1.75, 6.7, 17.81], [1.75, 4.61, 17.91], [1.75, 1.26, 17.98], [0.0, 7.23, 18.04], [0.0, 5.13, 18.14], [1.75, 3.09, 18.67], [0.0, 0.77, 19.23], [0.0, 7.54, 19.68], [1.75, 5.22, 20.24], [0.0, 3.18, 20.77], [0.0, 1.08, 20.87], [1.75, 7.05, 20.94], [1.75, 3.7, 21.0], [1.75, 1.61, 21.1], [1.75, 8.88, 21.63], [0.0, 6.57, 22.19], [1.75, 4.0, 22.64], [-0.0, 1.66, 23.34], [-0.0, 8.99, 23.83], [-0.0, 6.9, 23.81], [0.0, 3.53, 23.92], [-0.0, 0.18, 24.13], [1.75, 7.42, 24.04], [-0.0, 5.38, 24.56], [1.75, 3.0, 25.12], [-0.0, 0.43, 25.79], [-0.0, 7.52, 26.13], [1.75, 5.43, 26.56], [1.75, 3.37, 26.74], [1.75, 0.01, 27.05], [-0.0, 5.97, 26.78], [-0.0, 3.87, 27.04], [1.75, 1.95, 27.6], [-0.0, 6.25, 28.39], [0.0, 3.4, 48.77], [-0.0, 5.53, 47.96], [1.75, 4.45, 47.22], [-0.0, 5.53, 45.81], [1.75, 4.48, 45.06], [-0.0, 3.45, 44.32], [1.75, 4.52, 42.86], [-0.0, 3.48, 42.12], [-0.0, 5.54, 41.38], [-0.0, 3.49, 39.92], [-0.0, 5.55, 39.18], [1.75, 4.51, 38.44], [-0.0, 5.56, 36.99], [1.75, 4.51, 36.25], [-0.0, 3.47, 35.51], [1.75, 4.55, 33.95], [-0.0, 3.4, 33.31], [-0.0, 5.87, 32.39], [-0.0, 3.64, 31.26], [-0.0, 5.46, 30.3], [1.75, 4.37, 29.55], [1.75, 0.29, 48.77], [1.74, 2.42, 47.96], [-0.0, 1.34, 47.22], [1.75, 2.42, 45.81], [-0.0, 1.38, 45.06], [1.75, 0.34, 44.32], [-0.0, 1.42, 42.86], [1.75, 0.37, 42.12], [1.75, 2.44, 41.38], [1.75, 0.38, 39.92], [1.75, 2.44, 39.18], [-0.0, 1.4, 38.44], [1.75, 2.45, 36.99], [-0.0, 1.41, 36.25], [1.75, 0.37, 35.51], [-0.0, 1.42, 34.03], [1.75, 0.32, 33.25], [1.75, 2.4, 32.54], [1.75, 0.34, 31.16], [1.75, 2.48, 30.38], [-0.0, 1.63, 29.72], [1.75, 6.5, 48.77], [1.74, 8.63, 47.96], [-0.0, 7.55, 47.22], [1.75, 8.63, 45.81], [-0.0, 7.59, 45.06], [1.75, 6.56, 44.32], [-0.0, 7.63, 42.86], [1.75, 6.59, 42.12], [1.75, 8.65, 41.38], [1.75, 6.59, 39.92], [1.75, 8.66, 39.18], [-0.0, 7.61, 38.44], [1.75, 8.66, 36.99], [-0.0, 7.62, 36.25], [1.75, 6.58, 35.51], [-0.0, 7.66, 34.12], [1.75, 6.65, 33.33], [1.75, 8.59, 32.54], [1.75, 6.79, 30.55], [1.75, 8.85, 30.16], [-0.0, 8.76, 28.91]], "largest_force_eV_per_A": 0.015}, "notes_on_the_results": {"warnings": ["The joined cell has rearranged, moving an atom of O in HfO₂ by 1.4 Å, and another search could end elsewhere."]}, "run_times": ["structure search with the learned potential PET-MAD and D3 (126 atoms): 285 s on 16 vCPUs (AMD EPYC).", "r²SCAN+rVV10 potentials and edges of a bulk crystal in our DFT code, 2 runs (3 to 9 atoms): 7 to 8 s each on 16 vCPUs (AMD EPYC, Intel Xeon).", "HSE06 band edges of a bulk crystal in our DFT code, 2 runs (3 to 9 atoms): 8 to 9 s each on 16 vCPUs (AMD EPYC, Intel Xeon).", "r²SCAN+rVV10 relaxation of a slab in our DFT code, 3 runs (63 to 126 atoms): 35 to 413 s each on 16 vCPUs (AMD EPYC, Intel Xeon).", "r²SCAN+rVV10 single point of a slab in our DFT code, 3 runs (63 to 126 atoms): 34 to 101 s each on 16 vCPUs (AMD EPYC, Intel Xeon)."]}